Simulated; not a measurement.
{"formula": "PbIrF7", "space_group": "P-1", "property": "Bader charges", "method": {"name": "r²SCAN+rVV10, with Bader's analysis of the density", "program": "our DFT code", "known_error": "In our tests on over 100 crystals, our DFT code's and VASP's mean charges of an element differed by 0.01 e in the median, and by about 0.3 e at most, in perchlorates, where our DFT code's match a calculation with all the electrons."}, "notes": ["Sites are numbered by element in the order of the structure's list, and are given only where an element's atoms differ by 0.05 e or more.", "A Bader charge is not an oxidation state: in a salt it's usually smaller, and in an alloy it also counts how the atoms share the space.", "Our own script averages the atoms' charges, and gives any maximum of the density on a bond between two like atoms of a non-metal or metalloid to those atoms.", "The values leave out spin–orbit coupling.", "The remaining notes are on the crystal's structure and ground state.", "Without a U, the gap in r²SCAN+rVV10 of a compound with moments on an open d shell can be several times too narrow.", "The magnetic orders were compared without spin–orbit coupling, which is strong on Ir, and can change which is lowest.", "r²SCAN+rVV10 can choose the wrong magnetic order, or give one to a crystal that really has none."], "caution": "The crystal's structure or ground state is in some doubt; see the notes after the results.", "structure": {"cell": {"a": 4.634, "b": 7.371, "c": 7.509, "alpha": 107.15, "beta": 101.26, "gamma": 92.36}, "sites": [["Pb", "2i", 0.1704, 0.3444, 0.2959], ["Ir", "2i", 0.3496, 0.1875, 0.7835], ["F", "2i", 0.0408, 0.0543, 0.8434], ["F", "2i", 0.1137, 0.1857, 0.5428], ["F", "2i", 0.2194, 0.4185, 0.9022], ["F", "2i", 0.2821, 0.5675, 0.5939], ["F", "2i", 0.3386, 0.677, 0.2736], ["F", "2i", 0.423, 0.801, 0.9729], ["F", "2i", 0.4714, 0.9551, 0.6663]], "relaxed_in": "r²SCAN+rVV10", "starting_structure": "a guess, made by putting other elements into another crystal's structure, and relaxing or resizing it with learned potentials"}, "values": {"mean_charges_e": {"Pb": 1.67, "Ir": 2.52, "F": -0.6}, "charges_of_unlike_sites_e": {"F1": -0.58, "F2": -0.6, "F3": -0.55, "F4": -0.76, "F5": -0.6, "F6": -0.58, "F7": -0.53}, "mean_basin_volumes_Å3": {"Pb": 20.7, "Ir": 10.6, "F": 12.6}}, "ground_state": {"method": "r²SCAN+rVV10", "program": "our DFT code", "energy_above_hull_meV_per_atom": 0, "magnetic_order": "antiferromagnetic"}, "notes_on_the_results": {"notes": ["The remaining notes are on the crystal's structure and ground state.", "The ground state's band edges weren't searched for again with spin–orbit coupling, so its gap with that may be too wide."]}, "run_times": {"this_property": ["Our DFT code, r²SCAN+rVV10 single point with Bader charges (36 atoms, 96 k-points, spin-polarised): 4.9 min on 16 vCPUs (Intel Xeon)."]}}